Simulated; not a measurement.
{"series": "Cl in silicides, between the sites", "what_changes": "the host", "about": "These values are gathered from the members' own records, and the series may have further members that aren't given here. A pair of members is compared in the methods that have both. The methods disagree on it if two put it in opposite orders, each by more than any stated margin, and it's otherwise too close to tell if one is within that margin. Signs are counted likewise. A percentage is null where the mean size is within the margin. Agreement between methods doesn't show that they're right.", "quantities": [{"quantity": "the static solution energy from the guest's element, in eV", "methods_and_checks": ["The guest's element is taken as Cl₂ gas. Calculated in VASP, in an ideal crystal, at r²SCAN's structures, which began from learned potentials' searches. The other methods are single points. We found no sound measurement for this sort of guest and host, so these values are unchecked."], "members": [{"member": "C49 TiSi₂", "r²SCAN": 5.99, "r²SCAN+rVV10": 5.87, "PBEsol": 5.6, "RPBE": 5.93}, {"member": "TiSi₂", "note": "In its lowest form the guest has taken a host atom's site, and pushed that atom out.", "r²SCAN": 3.38, "r²SCAN+rVV10": 3.27, "PBEsol": 3.53, "RPBE": 3.84}, {"member": "Ti₅Si₃", "r²SCAN": -1.75, "r²SCAN+rVV10": -1.98, "PBEsol": -1.99, "RPBE": -1.04}, {"member": "VSi₂", "r²SCAN": 7.34, "r²SCAN+rVV10": 7.2, "PBEsol": 6.66, "RPBE": 7.1}, {"member": "CoSi", "note": "Its own record lists a doubt.", "r²SCAN": 8.89, "r²SCAN+rVV10": 8.79, "PBEsol": 8.24, "RPBE": 8.4}, {"member": "NiSi", "note": "In its lowest form the guest has taken a host atom's site, and pushed that atom out. Its own record lists a doubt.", "r²SCAN": 4.66, "r²SCAN+rVV10": 4.57, "PBEsol": 4.54, "RPBE": 4.59}, {"member": "Ni₂Si", "note": "Its own record lists a doubt.", "r²SCAN": 6.02, "r²SCAN+rVV10": 5.93, "PBEsol": 5.69, "RPBE": 5.8}, {"member": "Ni₃Si", "note": "Its own record lists a doubt.", "r²SCAN": 6.57, "r²SCAN+rVV10": 6.54, "PBEsol": 6.2, "RPBE": 6.15}, {"member": "ZrSi₂", "r²SCAN": 3.82, "r²SCAN+rVV10": 3.71, "PBEsol": 3.86, "RPBE": 4.09}, {"member": "NbSi₂", "note": "In its lowest form the guest has taken a host atom's site, and pushed that atom out. In the lowest interstitial at least one of the host's atoms has left its own site, which may take a high barrier. The values assume that such an atom stays near, though it may go off altogether and leave the guest with a vacancy. Its own record lists a doubt.", "r²SCAN": 5.39, "r²SCAN+rVV10": 5.27, "PBEsol": 5.37, "RPBE": 5.75}, {"member": "MoSi₂", "note": "Its own record lists a doubt.", "r²SCAN": 8.25, "r²SCAN+rVV10": 8.12, "PBEsol": 7.55, "RPBE": 8.0}, {"member": "Mo₃Si", "r²SCAN": 7.63, "r²SCAN+rVV10": 7.51, "PBEsol": 7.16, "RPBE": 7.55}, {"member": "CsCl-type RuSi", "note": "Its own record lists a doubt.", "r²SCAN": 8.85, "r²SCAN+rVV10": 8.8, "PBEsol": 8.45, "RPBE": 8.58}, {"member": "RhSi", "note": "In its lowest form the guest has taken a host atom's site, and pushed that atom out.", "r²SCAN": 4.97, "r²SCAN+rVV10": 4.88, "PBEsol": 4.9, "RPBE": 5.11}, {"member": "Pd₂Si", "r²SCAN": 2.14, "r²SCAN+rVV10": 2.09, "PBEsol": 2.52, "RPBE": 2.4}, {"member": "TaSi₂", "r²SCAN": 6.69, "r²SCAN+rVV10": 6.53, "PBEsol": 6.26, "RPBE": 6.68}, {"member": "WSi₂", "note": "Its own record lists a doubt.", "r²SCAN": 8.88, "r²SCAN+rVV10": 8.76, "PBEsol": 8.11, "RPBE": 8.56}, {"member": "IrSi", "note": "Its own record lists a doubt.", "r²SCAN": 4.76, "r²SCAN+rVV10": 4.7, "PBEsol": 4.58, "RPBE": 4.93}], "agreement": {"margin": 0.03, "all methods": {"on_each_member's_sign": {"agree": 18, "disagree": 0}, "on_each_pair's_order": {"agree": 148, "disagree": 3, "too_close_to_tell": 2}}, "r²SCAN+rVV10 against r²SCAN": {"on_each_member's_sign": {"agree": 18, "disagree": 0}, "on_each_pair's_order": {"agree": 148, "disagree": 0, "too_close_to_tell": 5}, "mean_difference": -0.107, "mean_absolute_difference_as_percent_of_the_mean_size": 1.8, "mean_absolute_difference_in_changes_between_members_as_percent_of_their_mean_size": 1.7}, "PBEsol against r²SCAN": {"on_each_member's_sign": {"agree": 18, "disagree": 0}, "on_each_pair's_order": {"agree": 149, "disagree": 1, "too_close_to_tell": 3}, "mean_difference": -0.292, "mean_absolute_difference_as_percent_of_the_mean_size": 6.0, "mean_absolute_difference_in_changes_between_members_as_percent_of_their_mean_size": 12.2}, "RPBE against r²SCAN": {"on_each_member's_sign": {"agree": 18, "disagree": 0}, "on_each_pair's_order": {"agree": 149, "disagree": 1, "too_close_to_tell": 3}, "mean_difference": -0.00333, "mean_absolute_difference_as_percent_of_the_mean_size": 4.5}}}, {"quantity": "the static migration barrier in the easiest direction, in eV", "methods_and_checks": ["Calculated in VASP, in an ideal crystal, at r²SCAN's structures, which began from learned potentials' searches. The other methods are single points. We found no sound measurement for this sort of guest and host, so these values are unchecked."], "members": [{"member": "C49 TiSi₂", "note": "With vacancies in equilibrium, r²SCAN has at most about 10^-29 of the guests as interstitials at 400 °C. Its own record lists a doubt.", "r²SCAN": 0.92, "r²SCAN+rVV10": 0.94, "PBEsol": 1.03, "RPBE": 0.83}, {"member": "TiSi₂", "note": "In its lowest form the guest has taken a host atom's site, and pushed that atom out. With vacancies in equilibrium, r²SCAN has at most about 10^-18 of the guests as interstitials at 400 °C.", "r²SCAN": 1.29, "r²SCAN+rVV10": 1.28, "PBEsol": 0.99, "RPBE": 1.02}, {"member": "Ti₅Si₃", "note": "Its own record lists a doubt.", "r²SCAN": 2.97, "r²SCAN+rVV10": 3.04, "PBEsol": 2.93, "RPBE": 2.62}, {"member": "VSi₂", "note": "With vacancies in equilibrium, r²SCAN has at most about 10^-34 of the guests as interstitials at 400 °C. Its own record lists a doubt.", "r²SCAN": 0.1, "r²SCAN+rVV10": 0.11, "PBEsol": 0.32, "RPBE": 0.28}, {"member": "CoSi", "note": "With vacancies in equilibrium, r²SCAN has at most about 10^-31 of the guests as interstitials at 400 °C. Its own record lists a doubt.", "r²SCAN": 0.8, "r²SCAN+rVV10": 0.79, "PBEsol": 0.66, "RPBE": 0.67}, {"member": "NiSi", "note": "In its lowest form the guest has taken a host atom's site, and pushed that atom out. With vacancies in equilibrium, r²SCAN has at most about 10^-17 of the guests as interstitials at 400 °C. Its own record lists a doubt.", "r²SCAN": 1.65, "r²SCAN+rVV10": 1.65, "PBEsol": 1.38, "RPBE": 1.45}, {"member": "Ni₂Si", "note": "With vacancies in equilibrium, r²SCAN has at most about 10^-17 of the guests as interstitials at 400 °C. Its own record lists a doubt.", "r²SCAN": 0.6, "r²SCAN+rVV10": 0.61, "PBEsol": 0.62, "RPBE": 0.46}, {"member": "Ni₃Si", "note": "With vacancies in equilibrium, r²SCAN has at most about 10^-19 of the guests as interstitials at 400 °C. Its own record lists a doubt.", "r²SCAN": 0.15, "r²SCAN+rVV10": 0.14, "PBEsol": 0.15, "RPBE": 0.12}, {"member": "ZrSi₂", "note": "With vacancies in equilibrium, r²SCAN has at most about 10^-20 of the guests as interstitials at 400 °C. Its own record lists a doubt.", "r²SCAN": 1.14, "r²SCAN+rVV10": 1.17, "PBEsol": 1.19, "RPBE": 1.11}, {"member": "NbSi₂", "note": "In its lowest form the guest has taken a host atom's site, and pushed that atom out. In the lowest interstitial at least one of the host's atoms has left its own site, which may take a high barrier. The values assume that such an atom stays near, though it may go off altogether and leave the guest with a vacancy. With vacancies in equilibrium, r²SCAN has at most about 10^-23 of the guests as interstitials at 400 °C. Its own record lists a doubt.", "r²SCAN": 0.87, "r²SCAN+rVV10": 0.85, "PBEsol": 0.61, "RPBE": 0.67}, {"member": "MoSi₂", "note": "With vacancies in equilibrium, r²SCAN has at most about 10^-34 of the guests as interstitials at 400 °C. Its own record lists a doubt.", "r²SCAN": 1.26, "r²SCAN+rVV10": 1.28, "PBEsol": 1.5, "RPBE": 1.3}, {"member": "Mo₃Si", "note": "With vacancies in equilibrium, r²SCAN has at most about 10^-27 of the guests as interstitials at 400 °C. Its own record lists a doubt.", "r²SCAN": 0.29, "r²SCAN+rVV10": 0.29, "PBEsol": 0.19, "RPBE": 0.2}, {"member": "CsCl-type RuSi", "note": "With vacancies in equilibrium, r²SCAN has at most about 10^-35 of the guests as interstitials at 400 °C. Its own record lists a doubt.", "r²SCAN": 0.8, "r²SCAN+rVV10": 0.78, "PBEsol": 0.56, "RPBE": 0.61}, {"member": "RhSi", "note": "In its lowest form the guest has taken a host atom's site, and pushed that atom out. With vacancies in equilibrium, r²SCAN has at most about 10^-15 of the guests as interstitials at 400 °C. Its own record lists a doubt.", "r²SCAN": 1.21, "r²SCAN+rVV10": 1.22, "PBEsol": 1.05, "RPBE": 1.04}, {"member": "Pd₂Si", "note": "Its own record lists a doubt.", "r²SCAN": 2.11, "r²SCAN+rVV10": 2.25, "PBEsol": 2.25, "RPBE": 1.87}, {"member": "TaSi₂", "note": "With vacancies in equilibrium, r²SCAN has at most about 10^-29 of the guests as interstitials at 400 °C. Its own record lists a doubt.", "r²SCAN+rVV10": 0.82, "PBEsol": 0.9, "RPBE": 0.82}, {"member": "WSi₂", "note": "With vacancies in equilibrium, r²SCAN has at most about 10^-36 of the guests as interstitials at 400 °C. Its own record lists a doubt.", "r²SCAN": 1.55, "r²SCAN+rVV10": 1.57, "PBEsol": 1.74, "RPBE": 1.61}, {"member": "IrSi", "note": "With vacancies in equilibrium, r²SCAN has at most about 10^-11 of the guests as interstitials at 400 °C. Its own record lists a doubt.", "r²SCAN": 1.13, "r²SCAN+rVV10": 1.09, "PBEsol": 0.91, "RPBE": 0.94}]}, {"quantity": "log₁₀ of a lone interstitial's diffusivity in m²/s, in the fastest direction at 400 °C, by transition-state theory with the guest's own vibrations", "methods_and_checks": ["Calculated in VASP, in an ideal crystal, at r²SCAN's structures, which began from learned potentials' searches. The other methods are single points. We found no sound measurement for this sort of guest and host, so these values are unchecked."], "members": [{"member": "C49 TiSi₂", "note": "With vacancies in equilibrium, r²SCAN has at most about 10^-29 of the guests as interstitials at 400 °C. Its own record lists a doubt.", "r²SCAN+rVV10": -12.8, "PBEsol": -13.4, "RPBE": -11.9}, {"member": "TiSi₂", "note": "In its lowest form the guest has taken a host atom's site, and pushed that atom out. With vacancies in equilibrium, r²SCAN has at most about 10^-18 of the guests as interstitials at 400 °C.", "r²SCAN": -16.6, "r²SCAN+rVV10": -16.5, "PBEsol": -14.5, "RPBE": -14.8}, {"member": "Ti₅Si₃", "note": "Its own record lists a doubt.", "r²SCAN": -28.7, "r²SCAN+rVV10": -29.2, "PBEsol": -28.4, "RPBE": -26.1}, {"member": "VSi₂", "note": "With vacancies in equilibrium, r²SCAN has at most about 10^-34 of the guests as interstitials at 400 °C. Its own record lists a doubt.", "r²SCAN": -8.4, "r²SCAN+rVV10": -8.4, "PBEsol": -9.3, "RPBE": -9.1}, {"member": "CoSi", "note": "With vacancies in equilibrium, r²SCAN has at most about 10^-31 of the guests as interstitials at 400 °C. Its own record lists a doubt.", "r²SCAN": -12.5, "PBEsol": -12.0, "RPBE": -11.6}, {"member": "NiSi", "note": "In its lowest form the guest has taken a host atom's site, and pushed that atom out. With vacancies in equilibrium, r²SCAN has at most about 10^-17 of the guests as interstitials at 400 °C. Its own record lists a doubt.", "PBEsol": -17.3, "RPBE": -17.7}, {"member": "Ni₂Si", "note": "With vacancies in equilibrium, r²SCAN has at most about 10^-17 of the guests as interstitials at 400 °C. Its own record lists a doubt.", "r²SCAN": -11.0, "r²SCAN+rVV10": -11.1, "PBEsol": -11.0, "RPBE": -10.2}, {"member": "Ni₃Si", "note": "With vacancies in equilibrium, r²SCAN has at most about 10^-19 of the guests as interstitials at 400 °C. Its own record lists a doubt.", "r²SCAN": -8.3, "r²SCAN+rVV10": -8.3, "PBEsol": -8.4, "RPBE": -8.3}, {"member": "ZrSi₂", "note": "With vacancies in equilibrium, r²SCAN has at most about 10^-20 of the guests as interstitials at 400 °C. Its own record lists a doubt.", "r²SCAN": -15.6, "r²SCAN+rVV10": -15.8, "PBEsol": -15.9, "RPBE": -15.3}, {"member": "NbSi₂", "note": "In its lowest form the guest has taken a host atom's site, and pushed that atom out. In the lowest interstitial at least one of the host's atoms has left its own site, which may take a high barrier. The values assume that such an atom stays near, though it may go off altogether and leave the guest with a vacancy. With vacancies in equilibrium, r²SCAN has at most about 10^-23 of the guests as interstitials at 400 °C. Its own record lists a doubt.", "r²SCAN": -14.0, "r²SCAN+rVV10": -13.8, "PBEsol": -12.2, "RPBE": -12.5}, {"member": "MoSi₂", "note": "With vacancies in equilibrium, r²SCAN has at most about 10^-34 of the guests as interstitials at 400 °C. Its own record lists a doubt.", "r²SCAN": -16.0, "r²SCAN+rVV10": -16.0, "PBEsol": -17.4, "RPBE": -15.9}, {"member": "Mo₃Si", "note": "With vacancies in equilibrium, r²SCAN has at most about 10^-27 of the guests as interstitials at 400 °C. Its own record lists a doubt.", "r²SCAN": -9.0, "r²SCAN+rVV10": -9.0, "PBEsol": -8.4, "RPBE": -8.4}, {"member": "CsCl-type RuSi", "note": "With vacancies in equilibrium, r²SCAN has at most about 10^-35 of the guests as interstitials at 400 °C. Its own record lists a doubt.", "r²SCAN": -12.7, "r²SCAN+rVV10": -12.5, "PBEsol": -10.8, "RPBE": -11.2}, {"member": "RhSi", "note": "In its lowest form the guest has taken a host atom's site, and pushed that atom out. With vacancies in equilibrium, r²SCAN has at most about 10^-15 of the guests as interstitials at 400 °C. Its own record lists a doubt.", "r²SCAN": -15.6, "r²SCAN+rVV10": -15.7, "PBEsol": -14.3, "RPBE": -14.2}, {"member": "Pd₂Si", "note": "Its own record lists a doubt.", "r²SCAN": -22.4, "r²SCAN+rVV10": -23.2, "PBEsol": -22.8, "RPBE": -20.6}, {"member": "TaSi₂", "note": "With vacancies in equilibrium, r²SCAN has at most about 10^-29 of the guests as interstitials at 400 °C. Its own record lists a doubt.", "r²SCAN+rVV10": -12.8, "PBEsol": -13.4, "RPBE": -12.8}, {"member": "WSi₂", "note": "With vacancies in equilibrium, r²SCAN has at most about 10^-36 of the guests as interstitials at 400 °C. Its own record lists a doubt.", "r²SCAN": -17.9, "r²SCAN+rVV10": -18.1, "PBEsol": -19.4, "RPBE": -18.4}, {"member": "IrSi", "note": "With vacancies in equilibrium, r²SCAN has at most about 10^-11 of the guests as interstitials at 400 °C. Its own record lists a doubt.", "r²SCAN": -14.9, "r²SCAN+rVV10": -14.8, "PBEsol": -13.7, "RPBE": -13.9}]}]}